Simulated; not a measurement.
{"material": "Pnma Na₂S₅(110) on P-3m1 Bi₄GeTe₇(0001)", "family": "junctions of semiconductors and insulators", "design": {"substrate": "Bi4GeTe7", "film": "Na2S5", "fit": 1}, "method": "Our DFT code. r²SCAN+rVV10 with PAW at 480 eV and a dipole correction, on two stoichiometric slabs that meet at one interface, in vacuum. A metal's slab is about 12 Å thick, and another's about 18 to 22 Å, or less in the densest crystals. The learned potential PET-MAD, with D3, thins the strained film, relaxes each slab's far face, and searches the placings of a few stored endings. It moves a magnetic metal, and some other magnets, only as a whole, and those thin as a usual metal does. For up to three pairs of endings, DFT then relaxes up to 6 Å on each side of the interface, with the rest of the film rigid, and the same atoms of each slab alone. The values are those of the pair with the highest work of separation less the cost of its two cuts, which is the potential's less what the bare slabs gain in DFT. Band edges are the unstrained bulk crystals' in HSE06, plus spin–orbit shifts from r²SCAN in VASP where an element is as heavy as Cu (in a magnet, only with Se, Br, Te or I). They are lined up by the atoms' potentials in each slab's middle, and followed to the interface along any field there. Where a metal's carriers enter r²SCAN's own bands, they are read just behind the relaxed atoms. The crystals were relaxed once beforehand in VASP's r²SCAN+rVV10, and PET-MAD ranked their faces.", "check_against_measurements": {"summary": "The valence offsets were compared with published measurements on 103 pairs, whatever face was measured, and the conduction offsets on 40, many of them derived from measured gaps. They were 0.91 and 0.93 eV off (root mean square). Half of the valence offsets were within 0.38 eV, but 19 missed by over 1 eV, and the worst by 3.9 eV. Sorted afterwards, those with a face that is said to be made neutral by a partly filled plane, or with a warning of a field, did no better than predicting no change, and those with a gap of over 6 eV were about 1.2 eV off. The work and the dipole are unchecked. About a fifth of the library was added after this comparison: most of its magnets, ordered alloys and semimetals, every crystal of over 24 atoms, and those with Pr, Nd or a noble gas.", "properties": {"valence offset": {"bar": "missed, with a mean error in a change of 0.92 eV, against a bar of 0.35 and 1.76 for predicting no change", "least_change_taken_as_resolved": "0.95 eV"}, "conduction offset": {"bar": "missed, with a mean error in a change of 0.70 eV, against a bar of 0.35 and 1.42 for predicting no change", "least_change_taken_as_resolved": "0.95 eV"}}}, "no_result": "The band edges of bulk Bi₄GeTe₇ couldn't be calculated, so no DFT was run on the interface. The electrons did not reach self-consistency.", "run_times": ["r²SCAN+rVV10 potentials and edges of a bulk crystal in our DFT code, 2 runs (12 to 28 atoms): 7 to 12 s each on 16 vCPUs (AMD EPYC).", "HSE06 band edges of a bulk crystal in our DFT code (12 atoms): 29 s on 16 vCPUs (AMD EPYC).", "a step, with no result: 416 s on 16 vCPUs (AMD EPYC).", "HSE06 band edges of a bulk crystal in our DFT code (28 atoms): 9 s on 60 vCPUs (AMD EPYC).", "structure search with the learned potential PET-MAD and D3 (300 atoms): 559 s on 16 vCPUs (AMD EPYC)."]}